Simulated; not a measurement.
{"property": "local vibrational modes of a defect", "host": "monoclinic HfO₂", "formula": "HfO2", "defect": "Si on a site of Hf paired with an interstitial Cu", "symbol": "Si_Hf–Cu_i", "charge": "+3", "space_group_of_the_host": "P2_1/c", "series": ["Local modes of Si on a site of Hf paired with another defect, in monoclinic HfO₂", "Local modes of Si_Hf–Cu_i in monoclinic HfO₂, by charge", "Local modes of Si_Hf–Cu_i(+3) across hosts"], "method": "Every value is calculated by DFT, and not measured, in the plane-wave PAW program VASP 6.6.1, and is in the meta-GGA r²SCAN unless it's under another method's name. The cell has 96 sites, on the lattice of r²SCAN in our DFT code, with one mean-value k-point, a cutoff of 500 eV and the PAW files Cu_GW, Hf_sv_GW, O_GW_new and Si. Its charge has a uniform background, and its forces no correction for that. Each run began with a rough one in PBEsol, from neutral atoms, whose mismatch in charge can set off a BRMIX warning there. The form and spin that it starts from were the lowest at this charge in HSE06, in a search of many sites, shapes and spins in our DFT code, on an earlier build, in which this charge is stable for some Fermi levels. That leaves out states whose carrier spreads into the host's bands. Such a search misses a lower form in about 4% of cases. r²SCAN relaxed that start, and moved the light atom (Si#1) by ±0.02 Å along three axes. The other force constants began as the perfect supercell's in r²SCAN, with guessed springs for new bonds. Those that a local mode needs were then calculated, by further moves along it, until at least 95% of it lay along calculated moves. That analysis is by our own code. To compare methods, the screened hybrid HSE06 and the GGAs PBEsol and RPBE were each set to relax the defect in that cell, and to move it there along the highest of those modes, up to three (only the highest of a degenerate set), allowing for a small change in their shape. All keep that one lattice. Each method's own would change its values. There is no dispersion term, spin–orbit coupling, temperature or zero-point expansion of the lattice.", "lab_check": "For modes of heavier atoms, r²SCAN passed a check against 45 measured lines in semiconductors, with none in an oxide. It found no mode for one. Its harmonic values of the rest were 2.0% off on average and 9% at worst, and its changes between defects in one host were 8% off, with the right sign in 269 of the 270 that were over 3%. HSE06 was about 2% off, and PBEsol and RPBE 3 to 4% too low. Over both H and heavier atoms, 45 isotope shifts were 4.6% off. Most of the measured lines were read in abstracts, reviews and tables, and no mode in a gap of the host's bands was among them.", "known_error": "In 95 defects in oxides, nitrides and other crystals with wide gaps, a cell of about twice this size changed local modes by 0.5% on average and 2.6% at most, but for one that relaxed otherwise. A 2×2×2 k-mesh changed those of about 120 defects by 0.2% on average and 3% at most. Harder PAW files at 950 eV changed 115 defects' modes by 0.5% on average and 7% at most. Moving every atom changed three defects' by at most 0.2%. A mode near a band's edge can count as local in one cell and not in another, and one can be missed if it's weakly localised, above all in a gap, or if it lies mostly on a displaced neighbour. Under 1,000 cm⁻¹ HSE06's values, which come from its forces, are now and then rough. ", "definitions": "A local mode here lies outside the perfect crystal's phonon bands (over 1% above their top, or in a gap and 2.5% clear of them), and has at least 30% of its kinetic energy on the light atoms and their neighbours. The defect's other atoms may have modes of their own, which are given apart, and only where they were calculated and lie over 2% above the bands. The point group is that of the atoms within about 3 Å of the defect, to 0.05 Å. Modes that it makes degenerate are given as one, at their mean, since the cell's shape and its k-points can split them, and can lower the point group too. Wavenumbers are harmonic unless they're called anharmonic, and are for each element's commonest isotope. Whether a mode shows in infrared absorption or Raman scattering isn't calculated. A light atom's force constants and own wavenumbers are with every other atom held, along its three principal axes, and aren't lines of a spectrum. Its quartiles are those of the wavenumbers among which its kinetic energy along that axis is shared once all atoms move. Inside the host's bands these are rough, since they rest mostly on the perfect crystal's force constants, and are no sharp lines. A small v is a vacancy.", "structure_in_r²SCAN": {"shape": "One Si lies 0.70 Å from a 7-fold site of Hf, with 5 O at 1.66 to 1.87 Å and 1 Cu at 2.55 Å. One Cu lies between the sites, with 5 O at 1.81 to 2.36 Å, 1 Si at 2.55 Å and 1 Hf at 2.72 Å. Those two atoms are 2.55 Å apart.", "point_group": "C1", "atoms_Å": {"Si#1": "0.000 0.000 0.000", "O#2": "0.721 -0.584 1.372", "O#3": "-1.385 -1.010 0.207", "O#4": "-0.932 1.393 0.475", "O#5": "1.413 1.027 -0.446", "O#6": "0.823 -1.141 -1.231", "Cu#7": "1.346 0.328 -2.146"}, "largest_force_left_eV/Å": 0.009}, "electrons_in_r²SCAN": {"net_spin_μB": 0, "least_gap_within_one_spin_at_the_k_point_eV": 1.12, "energies_of_other_net_spins_above_it_unrelaxed_eV": {"2 μB": 1.21}}, "top_of_the_host's_phonon_bands_in_r²SCAN": "820 cm⁻¹, from the force constants of a perfect cell of 144 sites. Those lack the long-range field of the longest longitudinal optical waves, which may lie higher, or in a gap. Without that field a gap among the optical bands can also close, and a mode in it then isn't listed.", "local_modes": [{"r²SCAN_wavenumber_cm⁻¹": 862, "degeneracy": 1, "lies": "5% above the host's phonon bands, but so near them that the longest longitudinal optical waves, which the cell lacks, may reach it", "motion": "It mainly stretches O#2–Si#1.", "shares_of_its_kinetic_energy": {"O#2": 0.62, "Si#1": 0.27, "O#3": 0.02}, "moves_for_a_longest_of_1": {"Si#1": "-0.21 0.21 -0.40", "O#2": "0.51 -0.29 0.81", "O#3": "-0.14 -0.14 -0.01", "O#5": "0.06 0.03 0.00", "O#6": "0.03 -0.02 -0.03"}, "changes_of_bonds_with_those_moves": {"Si#1–O#2": 1.49, "Si#1–O#3": 0.19, "Si#1–O#4": -0.15, "Si#1–Cu#7": -0.27}, "isotopes_in_r²SCAN": [{"change": "³⁰Si in place of ²⁸Si at Si#1", "wavenumber_cm⁻¹": 855, "shift_cm⁻¹": -7.5}, {"change": "¹⁸O in place of ¹⁶O at O#2", "wavenumber_cm⁻¹": 833, "shift_cm⁻¹": -29.0}], "by_method_cm⁻¹": {"r²SCAN": 862, "HSE06": 877, "PBEsol": 830, "RPBE": 831}, "methods'_range_as_%_of_their_mean": 5.6}], "light_atoms_in_r²SCAN": [{"atom": "Si#1", "neighbours_Å": {"O#2": 1.656, "O#3": 1.726, "O#4": 1.742, "O#5": 1.803, "O#6": 1.869, "Cu#7": 2.554}, "principal_axes": [{"axis": "-0.45 0.43 -0.78", "force_constant_eV/Å²": 35.2, "own_wavenumber_cm⁻¹": 585, "quartiles_cm⁻¹": [300, 490, 860]}, {"axis": "-0.88 -0.36 0.32", "force_constant_eV/Å²": 31.4, "own_wavenumber_cm⁻¹": 553, "quartiles_cm⁻¹": [390, 520, 670]}, {"axis": "0.14 -0.83 -0.54", "force_constant_eV/Å²": 21.5, "own_wavenumber_cm⁻¹": 457, "quartiles_cm⁻¹": [340, 400, 510]}]}], "bonds_by_method_Å": {"Si#1–O#2": {"r²SCAN": 1.656, "HSE06": 1.652, "PBEsol": 1.671, "RPBE": 1.673}}, "host_crystal": {"primitive_cell_Å": ["5.1136 0.0000 -0.0068", "0.0000 5.1816 0.0000", "-0.8647 0.0000 5.2237"], "supercell_matrices": {"96 sites": [[0, 0, -2], [2, 0, 1], [-1, -2, 0]]}}, "run_times": ["r²SCAN relaxation, force constants and local modes, in VASP, in the small cell (97 atoms): 3,621 s on 16 vCPUs (AMD EPYC).", "HSE06 relaxation and displacements, in VASP, in the small cell (97 atoms): 3,784 s on 32 vCPUs (AMD EPYC).", "PBEsol relaxation and displacements, in VASP, in the small cell (97 atoms): 1,155 s on 16 vCPUs (AMD EPYC).", "RPBE relaxation and displacements, in VASP, in the small cell (97 atoms): 1,374 s on 16 vCPUs (AMD EPYC).", "r²SCAN single point at another spin, in VASP, in the small cell (97 atoms): 208 s on 32 vCPUs (AMD EPYC)."]}